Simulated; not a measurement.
{"formula": "Li2PbO2", "space_group": "P-1", "property": "Bader charges", "method": {"name": "r²SCAN, with Bader's analysis of the density", "program": "our DFT code", "known_error": "In our tests on over 100 crystals, our DFT code's and VASP's mean charges of an element differed by 0.01 e in the median, and by about 0.3 e at most, in perchlorates, where our DFT code's match a calculation with all the electrons."}, "notes": ["Sites are numbered by element in the order of the structure's list, and are given only where an element's atoms differ by 0.05 e or more.", "A Bader charge is not an oxidation state: in a salt it's usually smaller, and in an alloy it also counts how the atoms share the space.", "Our own script averages the atoms' charges, and gives any maximum of the density on a bond between two like atoms of a non-metal or metalloid to those atoms.", "The values leave out spin–orbit coupling.", "The remaining notes are on the crystal's structure and ground state.", "The gap in r²SCAN is typically 20 to 30% too narrow, by our tests."], "structure": {"cell": {"a": 6.228, "b": 6.808, "c": 7.74, "alpha": 73.25, "beta": 74.89, "gamma": 60.89}, "sites": [["Li", "2i", 0.1648, 0.2497, 0.1572], ["Li", "2i", 0.2, 0.365, 0.4826], ["Li", "2i", 0.2664, 0.5072, 0.8235], ["Li", "2i", 0.3243, 0.5542, 0.1146], ["Pb", "2i", 0.2565, 0.9902, 0.8424], ["Pb", "2i", 0.2649, 0.7615, 0.4526], ["O", "2i", 0.0422, 0.5992, 0.6394], ["O", "2i", 0.0462, 0.7821, 0.9604], ["O", "2i", 0.4507, 0.2807, 1.0075], ["O", "2i", 0.4633, 0.432, 0.3478]], "relaxed_in": "r²SCAN", "starting_structure": "a guess, made by putting other elements into another crystal's structure, and relaxing or resizing it with learned potentials"}, "values": {"mean_charges_e": {"Li": 0.89, "Pb": 1.1, "O": -1.44}, "charges_of_unlike_sites_e": {"O1": -1.5, "O2": -1.4, "O3": -1.47, "O4": -1.39}, "mean_basin_volumes_Å3": {"Li": 3.2, "Pb": 27.0, "O": 17.3}}, "ground_state": {"method": "r²SCAN", "program": "our DFT code", "energy_above_hull_meV_per_atom": 46, "magnetic_order": "none"}, "run_times": {"this_property": ["Our DFT code, r²SCAN single point with Bader charges (20 atoms, 168 k-points): 17 s on 16 vCPUs (Intel Xeon)."]}}